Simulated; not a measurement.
{"formula": "In2SiF6", "space_group": "Fmmm", "property": "dielectric response", "method": {"name": "r²SCAN perturbation theory for the field, and r²SCAN+rVV10 finite displacements for the vibrations, at 0 K", "program": "dft", "known_error": "In our tests against measurements, in r²SCAN, electronic permittivities of main-group and closed-shell compounds were typically 4% too high (65 crystals), and static ones under 20 were 4% off (85, mostly measured at room temperature)."}, "notes": ["The indices and the reflectance, at normal incidence, hold well below the gap and above the vibrations, and the polarisability is by Clausius and Mossotti's relation. A single permittivity is a mean over directions, and the single index and the reflectance follow from the mean electronic permittivity. The principal indices are listed lowest first, and the birefringence is their spread.", "Tensors have x along a and y in the plane of a and b, and a Born tensor is that of the atom at its site's listed position, with a row for each direction of the field. An element's sites are numbered in the structure's order.", "The listed frequencies are harmonic, at Γ and transverse, with each degenerate set given once. Stability away from Γ wasn't calculated.", "The remaining notes are on the crystal's structure and ground state.", "The gap of a halide in r²SCAN+rVV10 is typically 25 to 35% too narrow, by our tests."], "caution": "Some of these results are doubtful; see the notes after them.", "structure": {"cell": {"a": 6.041, "b": 7.084, "c": 13.273}, "sites": [["In", "8i", 0, 0, 0.3417], ["Si", "4a", 0, 0, 0], ["F", "8g", 0.2837, 0, 0], ["F", "16m", 0, 0.1666, 0.0906]], "relaxed_in": "r²SCAN+rVV10", "starting_structure": "a guess, made by putting other elements into another crystal's structure, and relaxing or resizing it with learned potentials"}, "values": {"static_permittivity": 14.8, "electronic_permittivity": 3.32, "ionic_permittivity": 11.5, "refractive_index": 1.82, "principal_refractive_indices": [1.75, 1.775, 1.938], "birefringence": 0.188, "reflectance_below_the_gap": 0.085, "electronic_polarisability_Å3_per_formula_unit": 14.8, "static_permittivity_tensor": [[14.3, 0, 0], [0, 16.6, 0], [0, 0, 13.5]], "electronic_permittivity_tensor": [[3.76, 0, 0], [0, 3.06, 0], [0, 0, 3.15]], "born_charges_e": [{"site": "In", "mean": 1.89, "tensor": [[1.24, 0, 0], [0, 2.0, 0], [0, 0, 2.42]]}, {"site": "Si", "mean": 4.23, "tensor": [[4.53, 0, 0], [0, 3.9, 0], [0, 0, 4.26]]}, {"site": "F1", "mean": -1.41, "tensor": [[-1.74, 0, 0], [0, -0.62, 0], [0, 0, -1.86]]}, {"site": "F2", "mean": -1.3, "tensor": [[-0.88, 0, 0], [0, -1.66, -0.54], [0, -0.58, -1.35]]}], "infrared_active_frequencies_cm-1": [68, 80, 103, 271, 293, 441, 457, 486, 644, 704, 740], "permittivity_that_each_adds": [3.17, 4.24, 3.04, 0.01, 0.12, 0.02, 0.06, 0.07, 0.28, 0.24, 0.22], "other_optical_frequencies_cm-1": [23, 40, 54, 97, 116, 121, 242, 379, 387, 394, 455, 476, 666], "highest_polar_longitudinal_frequency_cm-1": 822}, "ground_state": {"method": "r²SCAN+rVV10", "program": "dft", "energy_above_hull_meV_per_atom": 0, "magnetic_order": "none"}, "notes_on_the_results": {"notes": ["Light that passes straight through the layers has indices of 1.750 and 1.938, which differ by 0.188.", "For a field straight across the layers the static permittivity is 13.5. Of the 11.5 that the ions add to the mean permittivity, 4.24 comes from the vibration at 80 cm⁻¹ (kinetic energy 54% F and 38% In), 3.17 from that at 68 cm⁻¹ (56% F and 38% In) and 3.04 from that at 103 cm⁻¹ (52% F and 38% In). The polar vibrations' mean frequency, weighted by what each adds and taken over inverse squares, is 84 cm⁻¹.", "The lowest optical vibration's kinetic energy is 100% F, and the highest one's 62% Si and 38% F.", "The lowest vibration at Γ, at 23 cm⁻¹, is too near zero to tell whether the crystal would distort.", "The structure's symmetry forbids piezoelectricity.", "The remaining notes are on the crystal's structure and ground state.", "The crystal's relaxation began in space group C2/m with 9 atoms in the primitive cell, and ended within 0.03 Å of the higher symmetry of space group Fmmm."]}, "run_times": {"this_property": ["r²SCAN+rVV10 finite-difference Γ-point phonons with their ground state (9 atoms, 72 k-points): 68 s on 16 vCPUs (Intel Xeon).", "r²SCAN DFPT permittivity and Born charges with their ground state (9 atoms, 72 k-points, further k-points of its own for the field's response): 28 s on 16 vCPUs (AMD EPYC).", "Together these used 26 vCPU-minutes."]}}